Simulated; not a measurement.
{"series": "Ordered monolayers: R–SH → RS* + ½ H₂; bare Cu(111); 3.04 molecules per nm²", "what_changes": "the tail", "about": "These values are gathered from the members' own records, and the series may have further members that aren't given here. A pair of members is compared in the methods that have both. The methods disagree on it if two put it in opposite orders, each by more than any stated margin, and it's otherwise too close to tell if one is within that margin. Signs are counted likewise. A percentage is null where the mean size is within the margin. Agreement between methods doesn't show that they're right.", "quantities": [{"quantity": "the energy of the equation, per molecule, in eV", "methods_and_checks": ["Plane-wave PAW DFT in VASP 6.6.1, at 0 K with no vibrations. rev-vdW-DF2 relaxed the structures, and r²SCAN+rVV10, optB88-vdW and BEEF-vdW are single points on those. These calculations missed our marks against measured monolayers, as their changes of work function are off by 69 to 87%, mostly too negative, and their energies are unchecked. A second, harder search of 55 random layers found a packing over 0.1 eV lower for 3 of them, by up to 0.3 eV (16%). It moved their changes of work function, which depend strongly on the packing, by about 0.14 eV (12%) on average, and by up to 1.6 eV."], "members": [{"member": "R = 1H,1H,2H,2H-perfluorohexyl", "rev-vdW-DF2": -1.57, "r²SCAN+rVV10": -1.9, "optB88-vdW": -1.83, "BEEF-vdW": -1.28}, {"member": "R = pentafluorophenyl", "rev-vdW-DF2": -1.39, "r²SCAN+rVV10": -1.74, "optB88-vdW": -1.56, "BEEF-vdW": -1.04}, {"member": "R = 1H,1H,2H,2H-perfluorodecyl", "rev-vdW-DF2": -1.81, "r²SCAN+rVV10": -2.24, "optB88-vdW": -2.32, "BEEF-vdW": -1.64}, {"member": "R = 12,12,12-trifluorododecyl", "rev-vdW-DF2": -2.13, "r²SCAN+rVV10": -2.44, "optB88-vdW": -2.54, "BEEF-vdW": -1.48}], "agreement": {"margin": 0.1, "all methods": {"on_each_member's_sign": {"agree": 4, "disagree": 0}, "on_each_pair's_order": {"agree": 5, "disagree": 1}}, "r²SCAN+rVV10 against rev-vdW-DF2": {"on_each_member's_sign": {"agree": 4, "disagree": 0}, "on_each_pair's_order": {"agree": 6, "disagree": 0}, "mean_difference": -0.355, "mean_absolute_difference_as_percent_of_the_mean_size": 20.6, "mean_absolute_difference_in_changes_between_members_as_percent_of_their_mean_size": 15.4}, "optB88-vdW against rev-vdW-DF2": {"on_each_member's_sign": {"agree": 4, "disagree": 0}, "on_each_pair's_order": {"agree": 6, "disagree": 0}, "mean_difference": -0.338, "mean_absolute_difference_as_percent_of_the_mean_size": 19.6, "mean_absolute_difference_in_changes_between_members_as_percent_of_their_mean_size": 47.6}, "BEEF-vdW against rev-vdW-DF2": {"on_each_member's_sign": {"agree": 4, "disagree": 0}, "on_each_pair's_order": {"agree": 5, "disagree": 1}, "mean_difference": 0.365, "mean_absolute_difference_as_percent_of_the_mean_size": 21.2, "mean_absolute_difference_in_changes_between_members_as_percent_of_their_mean_size": 61.0}}}, {"quantity": "the change of work function, in eV", "methods_and_checks": ["Plane-wave PAW DFT in VASP 6.6.1, at 0 K with no vibrations. rev-vdW-DF2 relaxed the structures, and r²SCAN+rVV10, optB88-vdW and BEEF-vdW are single points on those. These calculations missed our marks against measured monolayers, as their changes of work function are off by 69 to 87%, mostly too negative, and their energies are unchecked. A second, harder search of 55 random layers found a packing over 0.1 eV lower for 3 of them, by up to 0.3 eV (16%). It moved their changes of work function, which depend strongly on the packing, by about 0.14 eV (12%) on average, and by up to 1.6 eV."], "members": [{"member": "R = 1H,1H,2H,2H-perfluorohexyl", "rev-vdW-DF2": 0.0, "r²SCAN+rVV10": -0.02, "optB88-vdW": 0.03, "BEEF-vdW": 0.14}, {"member": "R = pentafluorophenyl", "rev-vdW-DF2": 0.24, "r²SCAN+rVV10": 0.19, "optB88-vdW": 0.3, "BEEF-vdW": 0.41}, {"member": "R = 1H,1H,2H,2H-perfluorodecyl", "rev-vdW-DF2": 0.07, "r²SCAN+rVV10": 0.05, "optB88-vdW": 0.12, "BEEF-vdW": 0.21}, {"member": "R = 12,12,12-trifluorododecyl", "rev-vdW-DF2": -0.27, "r²SCAN+rVV10": -0.29, "optB88-vdW": -0.2, "BEEF-vdW": -0.13}], "agreement": {"margin": 0.3, "all methods": {"on_each_member's_sign": {"agree": 0, "disagree": 0, "too_close_to_tell": 4}, "on_each_pair's_order": {"agree": 2, "disagree": 0, "too_close_to_tell": 4}}, "r²SCAN+rVV10 against rev-vdW-DF2": {"on_each_member's_sign": {"agree": 0, "disagree": 0, "too_close_to_tell": 4}, "on_each_pair's_order": {"agree": 2, "disagree": 0, "too_close_to_tell": 4}, "mean_difference": -0.0275, "mean_absolute_difference_as_percent_of_the_mean_size": null, "mean_absolute_difference_in_changes_between_members_as_percent_of_their_mean_size": null}, "optB88-vdW against rev-vdW-DF2": {"on_each_member's_sign": {"agree": 0, "disagree": 0, "too_close_to_tell": 4}, "on_each_pair's_order": {"agree": 2, "disagree": 0, "too_close_to_tell": 4}, "mean_difference": 0.0525, "mean_absolute_difference_as_percent_of_the_mean_size": null, "mean_absolute_difference_in_changes_between_members_as_percent_of_their_mean_size": null}, "BEEF-vdW against rev-vdW-DF2": {"on_each_member's_sign": {"agree": 0, "disagree": 0, "too_close_to_tell": 4}, "on_each_pair's_order": {"agree": 2, "disagree": 0, "too_close_to_tell": 4}, "mean_difference": 0.147, "mean_absolute_difference_as_percent_of_the_mean_size": null, "mean_absolute_difference_in_changes_between_members_as_percent_of_their_mean_size": null}}}]}